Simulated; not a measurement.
{"property": "local vibrational modes of a defect", "host": "4H-SiC", "formula": "SiC", "defect": "vanadium (V, which isn't a vacancy) on a site of Si paired with an interstitial C", "symbol": "V_Si–C_i", "charge": "+3", "space_group_of_the_host": "P6_3mc", "series": ["Local modes of an interstitial C paired with another defect, in 4H-SiC", "Local modes of V_Si–C_i in 4H-SiC, by charge", "Local modes of V_Si–C_i(+3) across hosts"], "method": "Every value is calculated by DFT, and not measured, in the plane-wave PAW program VASP 6.6.1, and is in the meta-GGA r²SCAN unless it's under another method's name. The cell has 96 sites, on the lattice of r²SCAN in our DFT code, with one mean-value k-point, a cutoff of 500 eV and the PAW files C_GW_new, Si and V_sv_GW. Its charge has a uniform background, and its forces no correction for that. Each run began with a rough one in PBEsol, from neutral atoms, whose mismatch in charge can set off a BRMIX warning there. The form and spin that it starts from were the lowest at this charge in HSE06, in a search of many sites, shapes and spins in our DFT code, on an earlier build, in which this charge is stable for some Fermi levels. That leaves out states whose carrier spreads into the host's bands. Such a search misses a lower form in about 4% of cases. r²SCAN relaxed that start, and moved the light atom (C#1) by ±0.02 Å along three axes. The other force constants began as the perfect supercell's in r²SCAN, with guessed springs for new bonds. Those that a local mode needs were then calculated, by further moves along it, until at least 95% of it lay along calculated moves. That analysis is by our own code. To compare methods, the screened hybrid HSE06 and the GGAs PBEsol and RPBE were each set to relax the defect in that cell, and to move it there along the highest of those modes, up to three (only the highest of a degenerate set), allowing for a small change in their shape. All keep that one lattice. Each method's own would change its values. There is no dispersion term, spin–orbit coupling, temperature or zero-point expansion of the lattice.", "lab_check": "For modes of heavier atoms, r²SCAN passed a check against 45 measured lines in semiconductors, with none in an oxide. It found no mode for one. Its harmonic values of the rest were 2.0% off on average and 9% at worst, and its changes between defects in one host were 8% off, with the right sign in 269 of the 270 that were over 3%. HSE06 was about 2% off, and PBEsol and RPBE 3 to 4% too low. Over both H and heavier atoms, 45 isotope shifts were 4.6% off. Most of the measured lines were read in abstracts, reviews and tables, and no mode in a gap of the host's bands was among them.", "known_error": "In 95 defects in oxides, nitrides and other crystals with wide gaps, a cell of about twice this size changed local modes by 0.5% on average and 2.6% at most, but for one that relaxed otherwise. A 2×2×2 k-mesh changed those of about 120 defects by 0.2% on average and 3% at most. Harder PAW files at 950 eV changed 115 defects' modes by 0.5% on average and 7% at most. Moving every atom changed three defects' by at most 0.2%. A mode near a band's edge can count as local in one cell and not in another, and one can be missed if it's weakly localised, above all in a gap, or if it lies mostly on a displaced neighbour. Under 1,000 cm⁻¹ HSE06's values, which come from its forces, are now and then rough. ", "definitions": "A local mode here lies outside the perfect crystal's phonon bands (over 1% above their top, or in a gap and 2.5% clear of them), and has at least 30% of its kinetic energy on the light atoms and their neighbours. The defect's other atoms may have modes of their own, which are given apart, and only where they were calculated and lie over 2% above the bands. The point group is that of the atoms within about 3 Å of the defect, to 0.05 Å. Modes that it makes degenerate are given as one, at their mean, since the cell's shape and its k-points can split them, and can lower the point group too. Wavenumbers are harmonic unless they're called anharmonic, and are for each element's commonest isotope. Whether a mode shows in infrared absorption or Raman scattering isn't calculated. A light atom's force constants and own wavenumbers are with every other atom held, along its three principal axes, and aren't lines of a spectrum. Its quartiles are those of the wavenumbers among which its kinetic energy along that axis is shared once all atoms move. Inside the host's bands these are rough, since they rest mostly on the perfect crystal's force constants, and are no sharp lines. A small v is a vacancy.", "notes": ["In the search this charge was not stable in r²SCAN, so it may not occur in equilibrium."], "structure_in_r²SCAN": {"shape": "One V lies between the sites, with 5 C at 1.84 to 2.10 Å and 3 Si at 2.45 to 2.55 Å. One C lies 0.86 Å from a 4-fold site of Si, with 2 C at 1.41 Å and 1 V at 1.84 Å. Those two atoms are 1.84 Å apart.", "point_group": "Cs", "atoms_Å": {"C#1": "0.000 0.000 0.000", "C#2": "-0.408 0.247 1.324", "C#3": "0.950 -0.541 -0.897", "V#4": "-0.759 0.445 -1.621", "Si#5": "1.001 -2.452 -0.504"}, "largest_force_left_eV/Å": 0.007}, "electrons_in_r²SCAN": {"net_spin_μB": 0, "least_gap_within_one_spin_at_the_k_point_eV": 1.44, "energies_of_other_net_spins_above_it_unrelaxed_eV": {"2 μB": 1.22}}, "top_of_the_host's_phonon_bands_in_r²SCAN": "956 cm⁻¹, from the force constants of a perfect cell of 160 sites. Those lack the long-range field of the longest longitudinal optical waves, which may lie higher, or in a gap. Without that field a gap among the optical bands can also close, and a mode in it then isn't listed.", "local_modes": [{"r²SCAN_wavenumber_cm⁻¹": 1394, "degeneracy": 1, "lies": "46% above the host's phonon bands", "motion": "C#1 moves to and fro between C#2 and C#3, lengthening one distance as it shortens the other: an asymmetric stretch.", "shares_of_its_kinetic_energy": {"C#1": 0.68, "C#2": 0.21, "C#3": 0.09}, "moves_for_a_longest_of_1": {"C#1": "0.32 -0.18 -0.93", "C#2": "-0.18 0.11 0.52", "C#3": "-0.24 0.14 0.24"}, "changes_of_bonds_with_those_moves": {"C#1–C#2": 1.56, "C#1–C#3": -1.24, "C#1–V#4": -0.69}, "direction_of_C#1's_move": "21° from the c axis", "isotopes_in_r²SCAN": [{"change": "¹³C in place of ¹²C at C#1", "wavenumber_cm⁻¹": 1358, "shift_cm⁻¹": -36.8}, {"change": "¹³C in place of ¹²C at C#2", "wavenumber_cm⁻¹": 1383, "shift_cm⁻¹": -11.1}], "by_method_cm⁻¹": {"r²SCAN": 1394, "HSE06": 1420, "PBEsol": 1394, "RPBE": 1380}, "methods'_range_as_%_of_their_mean": 2.8}, {"r²SCAN_wavenumber_cm⁻¹": 980, "degeneracy": 1, "lies": "2% above the host's phonon bands, but so near them that the longest longitudinal optical waves, which the cell lacks, may reach it", "shares_of_its_kinetic_energy": {"C#3": 0.52, "C#2": 0.27, "C#1": 0.1}, "moves_for_a_longest_of_1": {"C#1": "-0.37 0.21 -0.12", "C#2": "-0.22 0.14 0.67", "C#3": "0.82 -0.47 -0.34"}, "changes_of_bonds_with_those_moves": {"C#1–C#2": 0.69, "C#1–C#3": 1.19, "C#1–V#4": -0.3}, "isotopes_in_r²SCAN": [{"change": "¹³C in place of ¹²C at C#1", "wavenumber_cm⁻¹": 976, "shift_cm⁻¹": -3.5}], "by_method_cm⁻¹": {"r²SCAN": 980, "HSE06": 1006, "PBEsol": 963, "RPBE": 957}, "methods'_range_as_%_of_their_mean": 5.1}, {"r²SCAN_wavenumber_cm⁻¹": 677, "degeneracy": 1, "lies": "in the gap between the host's phonon bands, from 627 to 740 cm⁻¹", "motion": "It's mostly a motion of other atoms, with under a tenth of its kinetic energy on C#1.", "shares_of_its_kinetic_energy": {"C#2": 0.58, "V#4": 0.04, "C#1": 0.03, "C#3": 0.02}, "moves_for_a_longest_of_1": {"C#1": "0.14 -0.10 0.13", "C#2": "0.74 -0.47 0.48", "C#3": "0.07 0.00 0.17", "V#4": "-0.06 0.04 -0.10"}, "changes_of_bonds_with_those_moves": {"C#1–C#3": -0.11, "C#1–V#4": 0.32}, "isotopes_in_r²SCAN": [{"change": "¹³C in place of ¹²C at C#1", "wavenumber_cm⁻¹": 676, "shift_cm⁻¹": -0.8}, {"change": "¹³C in place of ¹²C at C#2", "wavenumber_cm⁻¹": 663, "shift_cm⁻¹": -14.5}], "by_method_cm⁻¹": {"r²SCAN": 677, "HSE06": 686, "PBEsol": 670, "RPBE": 674}, "methods'_range_as_%_of_their_mean": 2.4}, {"r²SCAN_wavenumber_cm⁻¹": 643, "degeneracy": 1, "lies": "in the gap between the host's phonon bands, from 627 to 740 cm⁻¹", "motion": "It's mostly a motion of other atoms, with under a tenth of its kinetic energy on C#1.", "shares_of_its_kinetic_energy": {"C#3": 0.49, "Si#5": 0.07, "C#1": 0.02}, "moves_for_a_longest_of_1": {"C#1": "0.10 0.19 0.01", "C#2": "-0.03 -0.09 0.03", "C#3": "-0.51 -0.86 -0.03", "V#4": "-0.01 -0.05 0.00", "Si#5": "-0.01 0.24 0.00"}, "isotopes_in_r²SCAN": [{"change": "¹³C in place of ¹²C at C#1", "no_value": "It then mixes with other modes, or no longer counts as local."}, {"change": "¹³C in place of ¹²C at C#3", "no_value": "It then mixes with other modes, or no longer counts as local."}]}], "light_atoms_in_r²SCAN": [{"atom": "C#1", "neighbours_Å": {"C#2": 1.408, "C#3": 1.414, "V#4": 1.844}, "principal_axes": [{"axis": "-0.26 0.15 0.96", "force_constant_eV/Å²": 62.1, "own_wavenumber_cm⁻¹": 1186, "quartiles_cm⁻¹": [790, 1390, 1390]}, {"axis": "0.82 -0.48 0.30", "force_constant_eV/Å²": 23.1, "own_wavenumber_cm⁻¹": 723, "quartiles_cm⁻¹": [460, 810, 850]}, {"axis": "0.51 0.86 0.00", "force_constant_eV/Å²": 10.5, "own_wavenumber_cm⁻¹": 488, "quartiles_cm⁻¹": [430, 500, 500]}]}], "bonds_by_method_Å": {"mean from C#1 to C#2 and C#3": {"r²SCAN": 1.411, "HSE06": 1.407, "PBEsol": 1.416, "RPBE": 1.419}}, "host_crystal": {"primitive_cell_Å": ["3.0779 0.0000 0.0000", "-1.5390 2.6655 0.0000", "0.0000 0.0000 10.0772"], "supercell_matrices": {"96 sites": [[4, 2, 0], [-2, 2, 0], [1, 2, 1]]}}, "run_times": ["r²SCAN relaxation, force constants and local modes, in VASP, in the small cell (97 atoms): 5,406 s on 16 vCPUs (AMD EPYC).", "HSE06 relaxation and displacements, in VASP, in the small cell (97 atoms): 1,895 s on 32 vCPUs (AMD EPYC).", "PBEsol relaxation and displacements, in VASP, in the small cell (97 atoms): 333 s on 16 vCPUs (Intel Xeon).", "RPBE relaxation and displacements, in VASP, in the small cell (97 atoms): 355 s on 16 vCPUs (Intel Xeon).", "r²SCAN single point at another spin, in VASP, in the small cell (97 atoms): 391 s on 16 vCPUs (AMD EPYC)."]}